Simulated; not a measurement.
{"material": "P2₁/m Ta₂Se₃(10-1) on Immm RbO(001)", "family": "metals on semiconductors and insulators", "design": {"substrate": "RbO", "film": "Ta2Se3", "fit": 1}, "method": "One abrupt interface between two stoichiometric slabs in vacuum, at 0 K, with the film strained to the substrate. Indices are on the axes of each space group's standard setting. Each crystal was relaxed beforehand in r²SCAN+rVV10 in VASP. The learned potential PET-MAD ranked its faces and endings, and with D3 chose the arrangement, and but for magnetic metals and some other magnets set the film's thinning and inner displacements and each slab's far face, which DFT holds as they are. r²SCAN+rVV10 in our DFT code (PAW, 480 eV, dipole correction) relaxed up to 6 Å on each side of the interface, and the same atoms of each slab alone, for up to three pairs of endings. The values are those of the pair with the highest work of separation less the cost of its two cuts, which is the potential's less what the bare slabs gain in DFT. Band edges are those of the unstrained bulk crystals in HSE06, plus any spin–orbit shift from r²SCAN in VASP, lined up by the atoms' potentials in each slab's middle, and followed to the interface along any field there.", "check_against_measurements": {"summary": "The barriers were compared with published measurements on 249 pairs, whatever face was measured and with a pair's two barriers related by its measured gap, and were 0.45 eV off for electrons and 0.53 for holes (root mean square), with the largest misses on wide gaps. Their differences between two substrates under one metal beat predicting none, though for electrons only narrowly without the gaps of over 5 eV, but those between two metals on one substrate didn't: they were 0.44 eV off against 0.38, though 70% of those measured at 0.2 eV or more had the right sign. The works were compared with those of 62 pairs, mostly from liquid drops on ceramics or glass and then raised by 28% (the median by which the solid metals' calculated surface energies exceed their liquids' measured surface tensions), and were 0.76 J/m² too high on average, most of all on nitrides, SiC and diamond, and their differences were worse than predicting none (1.04 against 0.54 J/m²). The dipole is unchecked. Where two metals' barriers were calculated to differ by 0.65 eV or more, the measured difference was typically a third of that, so a ranking of metals is the calculation's, and may not hold in real contacts. The 25 electron barriers that were calculated at 0.6 eV or less, with 1.5 eV or more for holes, were 0.5 eV too low on average. About a fifth of the library was added after this comparison: most of its magnets, ordered alloys and semimetals, every crystal of over 24 atoms, and those with Pr, Nd or a noble gas. Eleven electron barriers with those metals, seven of them Cr's, were then 0.77 eV off, or 0.43 without Cr on BN, which was 2.2 eV too low. Three more were stopped unfinished.", "properties": {"electron barrier": {"bar": "missed, with an error in a change of substrate of 0.63 eV, against a bar of 0.40 and 1.31 for predicting no change", "least_change_taken_as_resolved": "0.65 eV"}, "hole barrier": {"bar": "missed, with an error in a change of substrate of 0.80 eV, against a bar of 0.40 and 1.71 for predicting no change", "least_change_taken_as_resolved": "0.8 eV"}}, "failed": {"a barrier's change between two metals on one substrate": "an error of 0.44 eV, against a bar of 0.40 and 0.38 for predicting no change", "work of separation": "an error in a change of 1.04 J/m², against a bar of 0.45 and 0.54 for predicting no change"}}, "known_limit": "Against measurements of liquid metals on crystals with a gap, this method's works of separation did worse than predicting no change. They are those of ideal, clean faces, and can be many times the measured ones, above all on diamond, SiC and nitrides. Our DFT code often warns that a k-mesh, which is shifted off Γ, lacks the crystal's symmetry. For 107 bulk crystals with that warning, the HSE06 gaps were within 0.1 eV of VASP's. Its effect on the slabs is untested.", "warnings": ["Nothing tests how far the two crystals would react in time, or whether this interface could be grown. Other faces, endings or oxygen contents can give very different values."], "caution": "Some of these results are doubtful; see the notes after them.", "substrate": {"formula": "RbO", "space_group": "Immm", "lattice_lengths_A": [4.14, 5.951, 7.025], "face": "(001)", "cells_in_the_ending": 1, "outer_planes_before_relaxing": "Rb, O₂ at 1.7 Å (the cut goes through a plane of Rb₂, and leaves it partly filled, with Rb)", "on_the_relaxed_bare_face": "each element's outermost atom lies at a depth of 0.0 Å for Rb and 1.5 Å for O", "hse06_gap_eV": 3.5, "r2scan_rvv10_gap_without_spin_orbit_coupling_eV": 2.21, "spin_orbit_coupling_included": true, "bare_ionisation_energy_eV": 2.18, "bare_electron_affinity_eV": -1.32}, "film": {"formula": "Ta2Se3", "space_group": "P2_1/m", "lattice_lengths_A": [6.552, 3.415, 9.216], "face": "(10-1)", "cells_in_the_ending": 1, "outer_planes_before_relaxing": "Se₂, Se at 0.5 Å, Ta at 0.8 Å, Ta₂ at 1.8 Å", "on_the_relaxed_bare_face": "each element's outermost atom lies at a depth of 0.0 Å for Se and 1.0 Å for Ta", "note": "The lattice lengths are the unstrained crystal's, and the bare levels the strained film's.", "bare_work_function_eV": 4.64}, "fit": "3 cells of Ta₂Se₃(10-1) on 4 of RbO(001), with [111] along [210], in 98.5 Å² and 156 atoms; the film is strained by −0.2% and −2.7% in the plane and +1.4% along its normal", "values": {"electron_barrier_eV": 2.66, "hole_barrier_eV": 0.84, "work_of_separation_J_per_m2": 0.46, "shortest_distance_across_A": 3.35, "interface_dipole_eV": 3.3}, "standard_errors": {"electron_barrier_eV": 0.2, "hole_barrier_eV": 0.2, "interface_dipole_eV": 0.2}, "definitions": {"electron_barrier_eV": "The substrate's conduction edge less the Fermi level.", "hole_barrier_eV": "The Fermi level less the substrate's valence edge.", "work_of_separation_J_per_m2": "The energy to part the interface into two relaxed slabs, with the film still strained.", "shortest_distance_across_A": "The shortest distance between an atom of the substrate and one of the film.", "interface_dipole_eV": "How far joining raises the film's levels against the substrate's, from where a common vacuum level puts them.", "standard_errors": "Rough allowances for tied endings, a field in a slab, charge in r²SCAN's bands or a semimetal's gap on the k-mesh. They aren't statistical, and leave out the method's own error."}, "search": ["the learned potential PET-MAD, with D3's dispersion, relaxed 32 placings, and has a work of separation of 0.56 J/m² for this one", "RbO ends, before relaxing and in one cell of its face, in Rb, O₂ at 1.7 Å (the cut goes through a plane of Rb₂, and leaves it partly filled, with Rb)", "Ta₂Se₃ ends, before relaxing and in one cell of its face, in Se₂, Se at 0.5 Å, Ta at 0.8 Å, Ta₂ at 1.8 Å"], "other_endings": [], "bonding": "shortest distance across 3.35 Å (Se–Rb, the film's atom first); contacts within 1.17 times their covalent radii and 0.7 Å of both atoms' shortest: Se–Rb 9.1 per nm² at 3.35–3.86 Å, Ta–Rb 1.0 per nm² at 4.02 Å", "structure": {"cell_A": [[8.28, 5.951, 0.0], [-8.28, 5.951, 0.0], [0.0, 0.0, 48.0]], "symbols": "Rb O O Rb Rb O O Rb Rb O O Rb Rb O O Rb Rb O O Rb Rb O O Rb Rb O O Rb Rb O O Rb Rb O O Rb Rb O O Rb Rb O O Rb Rb O O Rb Rb O O Rb Rb O O Rb Rb O O Rb Rb O O Rb Rb O O Rb Rb O O Rb Rb O O Rb Rb O O Rb Rb O O Rb Rb O O Rb Rb O O Rb Rb O O Rb Se Se Se Ta Ta Ta Ta Se Se Se Se Se Se Ta Ta Ta Ta Se Se Se Se Se Se Ta Ta Ta Ta Se Se Se Se Se Se Ta Ta Ta Ta Se Se Se Se Se Se Ta Ta Ta Ta Se Se Se Se Se Se Ta Ta Ta Ta Se Se Se", "substrate_atoms": 96, "positions_from_the_learned_potential_A": [[-0.01, 5.94, 7.41], [6.2, 5.19, 8.99], [-2.08, 6.7, 8.99], [-0.01, 5.95, 10.72], [-2.07, 8.92, 10.61], [-0.0, 8.17, 12.41], [-0.0, 9.68, 12.41], [-2.07, 8.93, 14.12], [-0.0, 5.95, 14.19], [6.21, 5.19, 15.91], [-2.07, 6.71, 15.91], [-0.0, 5.95, 17.64], [-2.07, 8.93, 17.7], [-0.0, 8.17, 19.42], [-0.0, 9.68, 19.42], [-2.07, 8.93, 21.15], [-0.0, 5.95, 21.21], [6.22, 5.21, 22.88], [-2.08, 6.69, 22.89], [0.0, 5.94, 24.75], [-2.05, 8.92, 24.59], [-4.12, 8.24, 26.3], [4.15, 3.76, 26.22], [-2.04, 9.2, 27.96], [-4.15, 5.94, 7.41], [2.06, 5.19, 8.99], [-6.22, 6.7, 8.99], [-4.15, 5.95, 10.72], [2.07, 2.97, 10.61], [-4.14, 8.17, 12.41], [4.14, 3.72, 12.41], [2.07, 2.98, 14.12], [-4.14, 5.95, 14.19], [2.07, 5.19, 15.91], [-6.21, 6.71, 15.91], [-4.14, 5.95, 17.64], [2.07, 2.98, 17.7], [-4.14, 8.17, 19.42], [4.14, 3.73, 19.42], [2.07, 2.98, 21.15], [-4.14, 5.95, 21.21], [2.06, 5.2, 22.87], [-6.2, 6.69, 22.91], [-4.12, 5.95, 24.83], [2.08, 2.97, 24.62], [0.05, 2.24, 26.33], [0.02, 3.72, 26.3], [2.13, 3.13, 28.02], [4.13, 5.94, 7.41], [-6.22, 5.19, 8.99], [2.06, 6.7, 8.99], [4.13, 5.95, 10.72], [2.07, 8.92, 10.61], [4.14, 8.17, 12.41], [-4.14, 3.72, 12.41], [2.07, 8.93, 14.12], [4.14, 5.95, 14.19], [-6.21, 5.19, 15.91], [2.07, 6.71, 15.91], [4.14, 5.95, 17.64], [2.07, 8.93, 17.7], [4.14, 8.17, 19.42], [-4.14, 3.73, 19.42], [2.07, 8.93, 21.15], [4.14, 5.95, 21.21], [-6.2, 5.2, 22.9], [2.06, 6.69, 22.87], [4.15, 5.95, 24.71], [2.14, 8.93, 24.61], [-0.0, 8.18, 26.21], [0.08, 9.65, 26.25], [2.09, 8.54, 27.96], [-0.01, 11.89, 7.41], [-2.08, 5.19, 8.99], [6.2, 6.7, 8.99], [8.27, 5.95, 10.72], [-2.07, 2.97, 10.61], [-0.0, 2.22, 12.41], [-0.0, 3.72, 12.41], [-2.07, 2.98, 14.12], [8.28, 5.95, 14.19], [-2.07, 5.19, 15.91], [6.21, 6.71, 15.91], [8.28, 5.95, 17.64], [-2.07, 2.98, 17.7], [-0.0, 2.22, 19.42], [-0.0, 3.73, 19.42], [-2.07, 2.98, 21.15], [8.28, 5.95, 21.21], [-2.08, 5.19, 22.89], [6.23, 6.7, 22.88], [-8.25, 5.96, 24.78], [-2.02, 2.98, 24.62], [4.22, 8.13, 26.25], [-4.09, 3.66, 26.34], [-2.02, 2.9, 28.02], [4.58, 4.94, 40.5], [-3.3, 2.58, 40.59], [-0.27, 3.97, 40.17], [-0.6, 6.44, 39.63], [3.94, 6.99, 38.85], [-1.58, 2.06, 38.75], [0.18, 4.58, 37.6], [-0.1, 7.11, 37.26], [5.65, 6.46, 37.06], [-2.32, 3.98, 36.93], [0.26, 4.69, 34.61], [3.34, 6.2, 34.47], [-1.98, 1.57, 34.28], [-2.24, 4.1, 33.93], [-0.37, 6.56, 32.78], [5.01, 5.67, 32.64], [-1.49, 2.25, 31.92], [-1.79, 4.71, 31.35], [1.25, 6.12, 30.87], [4.39, 7.75, 30.95], [1.82, 6.93, 40.5], [-6.06, 4.56, 40.59], [-3.03, 5.95, 40.17], [-3.36, 8.42, 39.63], [1.18, 8.97, 38.85], [-4.34, 4.04, 38.75], [-2.58, 6.56, 37.6], [-2.86, 9.1, 37.26], [2.89, 8.44, 37.06], [-5.08, 5.97, 36.93], [-2.51, 6.69, 34.58], [0.59, 8.2, 34.44], [-4.72, 3.55, 34.27], [-5.01, 6.08, 33.94], [-3.33, 8.7, 32.78], [2.31, 7.6, 32.66], [-4.23, 4.26, 31.92], [-4.59, 6.72, 31.37], [-1.54, 8.04, 31.03], [1.62, 9.71, 31.06], [-0.94, 8.91, 40.5], [-0.54, 0.59, 40.59], [2.49, 1.99, 40.17], [2.16, 4.46, 39.63], [6.7, 5.01, 38.85], [-7.1, 6.02, 38.75], [2.94, 2.59, 37.6], [2.66, 5.13, 37.26], [0.13, 10.42, 37.06], [0.44, 2.0, 36.93], [3.0, 2.72, 34.61], [-2.22, 10.2, 34.47], [-7.5, 5.53, 34.29], [0.5, 2.11, 33.94], [2.26, 4.67, 32.76], [-0.54, 9.65, 32.7], [-7.01, 6.22, 31.93], [0.93, 2.73, 31.36], [3.98, 4.15, 30.88], [7.14, 5.74, 30.99]], "relaxed_positions_A": [[-0.01, 5.94, 7.41], [6.2, 5.19, 8.99], [-2.08, 6.7, 8.99], [-0.01, 5.95, 10.72], [-2.07, 8.92, 10.61], [-0.0, 8.17, 12.41], [-0.0, 9.68, 12.41], [-2.07, 8.93, 14.12], [0.0, 5.95, 14.19], [6.21, 5.19, 15.91], [-2.07, 6.71, 15.91], [0.0, 5.95, 17.64], [-2.07, 8.93, 17.7], [0.0, 8.17, 19.42], [0.0, 9.68, 19.42], [-2.07, 8.93, 21.15], [0.0, 5.95, 21.21], [6.23, 5.21, 22.91], [-2.08, 6.69, 22.92], [-0.0, 5.95, 24.76], [-2.06, 8.93, 24.58], [-4.12, 8.25, 26.3], [4.14, 3.75, 26.22], [-2.05, 9.19, 27.95], [-4.15, 5.94, 7.41], [2.06, 5.19, 8.99], [-6.22, 6.7, 8.99], [-4.15, 5.95, 10.72], [2.07, 2.97, 10.61], [-4.14, 8.17, 12.41], [4.14, 3.72, 12.41], [2.07, 2.98, 14.12], [-4.14, 5.95, 14.19], [2.07, 5.19, 15.91], [-6.21, 6.71, 15.91], [-4.14, 5.95, 17.64], [2.07, 2.98, 17.7], [-4.14, 8.17, 19.42], [4.14, 3.73, 19.42], [2.07, 2.98, 21.15], [-4.14, 5.95, 21.21], [2.07, 5.21, 22.9], [-6.2, 6.7, 22.93], [-4.13, 5.95, 24.81], [2.07, 2.97, 24.6], [0.04, 2.26, 26.33], [0.02, 3.72, 26.3], [2.12, 3.09, 28.02], [4.13, 5.94, 7.41], [-6.22, 5.19, 8.99], [2.06, 6.7, 8.99], [4.13, 5.95, 10.72], [2.07, 8.92, 10.61], [4.14, 8.17, 12.41], [-4.14, 3.72, 12.41], [2.07, 8.93, 14.12], [4.14, 5.95, 14.19], [-6.21, 5.19, 15.91], [2.07, 6.71, 15.91], [4.14, 5.95, 17.64], [2.07, 8.93, 17.7], [4.14, 8.17, 19.42], [-4.14, 3.73, 19.42], [2.07, 8.93, 21.15], [4.14, 5.95, 21.21], [-6.2, 5.21, 22.93], [2.07, 6.69, 22.9], [4.15, 5.95, 24.72], [2.12, 8.93, 24.58], [-0.01, 8.19, 26.23], [0.07, 9.64, 26.26], [2.09, 8.52, 27.94], [-0.01, 11.89, 7.41], [-2.08, 5.19, 8.99], [6.2, 6.7, 8.99], [8.27, 5.95, 10.72], [-2.07, 2.97, 10.61], [-0.0, 2.22, 12.41], [-0.0, 3.72, 12.41], [-2.07, 2.98, 14.12], [8.28, 5.95, 14.19], [-2.07, 5.19, 15.91], [6.21, 6.71, 15.91], [8.28, 5.95, 17.64], [-2.07, 2.98, 17.7], [0.0, 2.22, 19.42], [0.0, 3.73, 19.42], [-2.07, 2.98, 21.15], [8.28, 5.95, 21.21], [-2.08, 5.2, 22.92], [6.23, 6.7, 22.9], [-8.26, 5.96, 24.78], [-2.02, 2.98, 24.59], [4.22, 8.15, 26.24], [-4.11, 3.66, 26.33], [-2.03, 2.99, 27.99], [4.56, 4.93, 40.55], [-3.33, 2.56, 40.65], [-0.3, 3.95, 40.22], [-0.63, 6.42, 39.68], [3.91, 6.97, 38.91], [-1.61, 2.04, 38.8], [0.15, 4.56, 37.66], [-0.13, 7.1, 37.31], [5.62, 6.44, 37.11], [-2.35, 3.97, 36.99], [0.24, 4.66, 34.61], [3.34, 6.19, 34.51], [-1.98, 1.59, 34.31], [-2.26, 4.09, 33.87], [-0.36, 6.51, 32.79], [5.03, 5.68, 32.65], [-1.49, 2.24, 31.9], [-1.8, 4.7, 31.31], [1.27, 6.14, 30.86], [4.37, 7.72, 30.95], [1.8, 6.91, 40.55], [-6.09, 4.54, 40.65], [-3.06, 5.94, 40.22], [-3.39, 8.41, 39.68], [1.15, 8.96, 38.91], [-4.37, 4.02, 38.8], [-2.61, 6.54, 37.66], [-2.89, 9.08, 37.31], [2.86, 8.43, 37.11], [-5.11, 5.95, 36.99], [-2.53, 6.67, 34.56], [0.57, 8.19, 34.44], [-4.72, 3.57, 34.29], [-5.04, 6.07, 33.89], [-3.37, 8.73, 32.77], [2.34, 7.59, 32.67], [-4.24, 4.25, 31.89], [-4.59, 6.71, 31.33], [-1.55, 8.04, 31.05], [1.59, 9.69, 31.06], [-0.96, 8.89, 40.55], [-0.57, 0.58, 40.65], [2.46, 1.97, 40.22], [2.13, 4.44, 39.68], [6.67, 4.99, 38.91], [-7.13, 6.01, 38.8], [2.91, 2.58, 37.66], [2.63, 5.11, 37.31], [0.1, 10.41, 37.11], [0.41, 1.98, 36.99], [2.98, 2.7, 34.61], [-2.24, 10.19, 34.51], [-7.5, 5.55, 34.32], [0.48, 2.09, 33.9], [2.25, 4.66, 32.79], [-0.56, 9.7, 32.7], [-7.02, 6.21, 31.9], [0.94, 2.73, 31.35], [3.98, 4.19, 30.86], [7.13, 5.72, 30.97]], "largest_force_eV_per_A": 0.022}, "notes_on_the_results": {"warnings": ["Alone, the slab of RbO has states deep in its gap, as a face that isn't fully reconstructed does. Its bare levels, the dipole and the work may therefore be far from a real surface's, and so may the line-up where the crystals hardly bond.", "The Fermi level has reached r²SCAN's own valence band, whose carriers hold it back, so the barriers are less sure. The edges are read just behind the relaxed atoms."]}, "run_times": ["structure search with the learned potential PET-MAD and D3 (156 atoms): 291 s on 16 vCPUs (AMD EPYC).", "r²SCAN+rVV10 potentials and edges of a bulk crystal in our DFT code (4 atoms): 5 s on 16 vCPUs (AMD EPYC).", "HSE06 band edges of a bulk crystal in our DFT code (4 atoms): 6 s on 16 vCPUs (AMD EPYC).", "r²SCAN+rVV10 relaxation of a slab in our DFT code, 3 runs (96 to 156 atoms): 446 to 6,461 s each on 16 vCPUs (Intel Xeon).", "r²SCAN+rVV10 single point of a slab in our DFT code (156 atoms): 1,030 s on 60 vCPUs (AMD EPYC).", "r²SCAN+rVV10 single point of a slab in our DFT code (96 atoms): 682 s on 16 vCPUs (Intel Xeon).", "r²SCAN+rVV10 relaxation of a slab in our DFT code (60 atoms): 90 s on 16 vCPUs (Intel Xeon).", "r²SCAN+rVV10 single point of a slab in our DFT code (60 atoms): 97 s on 16 vCPUs (Intel Xeon)."]}